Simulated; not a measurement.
{"formula": "K3BiF8", "space_group": "C2/c", "property": "Bader charges", "method": {"name": "r²SCAN, with Bader's analysis of the density", "program": "our DFT code", "known_error": "In our tests on over 100 crystals, our DFT code's and VASP's mean charges of an element differed by 0.01 e in the median, and by about 0.3 e at most, in perchlorates, where our DFT code's match a calculation with all the electrons."}, "notes": ["A Bader charge is not an oxidation state: in a salt it's usually smaller, and in an alloy it also counts how the atoms share the space.", "Our own script averages the atoms' charges, and gives any maximum of the density on a bond between two like atoms of a non-metal or metalloid to those atoms.", "The values leave out spin–orbit coupling.", "The remaining notes are on the crystal's structure and ground state.", "The gap of a halide in r²SCAN is typically 25 to 35% too narrow, by our tests."], "values": {"mean_charges_e": {"K": 0.91, "Bi": 3.01, "F": -0.72}, "mean_basin_volumes_Å3": {"K": 19.5, "Bi": 10.8, "F": 15.4}}, "structure": {"cell": {"a": 12.413, "b": 6.149, "c": 12.223, "beta": 121.08}, "sites": [["K", "4a", 0, 0, 0], ["K", "8f", 0.2197, 0.4896, 0.1046], ["Bi", "4e", 0, 0.4335, 0.25], ["F", "8f", 0.0094, 0.3738, 0.6127], ["F", "8f", 0.11, 0.2348, 0.4108], ["F", "8f", 0.122, 0.2497, 0.2111], ["F", "8f", 0.172, 0.3974, 0.8514]], "relaxed_in": "r²SCAN", "starting_structure": "a guess, made by putting other elements into another crystal's structure, and relaxing or resizing it with learned potentials"}, "ground_state": {"method": "r²SCAN", "program": "our DFT code", "energy_above_hull_meV_per_atom": 0, "magnetic_order": "none"}, "notes_on_the_results": {"notes": ["The basins leave out 4% of the cell, where the density is under 0.001 electrons per bohr³."]}, "run_times": {"this_property": ["Our DFT code, r²SCAN single point with Bader charges (24 atoms, 96 k-points): 13 s on 16 vCPUs (Intel Xeon)."]}}